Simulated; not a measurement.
{"series": "The ideal strength of rutile-type crystals in shear on (0 1 0) along [0 0 1]", "what_changes": "the crystal", "about": "These values are gathered from the members' own records, and the series may have further members that aren't given here. A pair of members is compared in the methods that have both. The methods disagree on it if two put it in opposite orders, each by more than any stated margin, and it's otherwise too close to tell if one is within that margin. Signs are counted likewise. A percentage is null where the mean size is within the margin. Agreement between methods doesn't show that they're right.", "quantities": [{"quantity": "the peak stress, in GPa", "methods_and_checks": [{"for": ["rutile-type MgF2", "rutile-type SiO2", "rutile-type TiO2", "rutile-type GeO2", "rutile-type SnO2"], "about": "The ideal strength is the first peak of the true stress against the engineering strain, along a path that keeps the cell's periodicity and the symmetry that the load leaves. It is an upper bound for a crystal with no defects, and real ones usually fail far below it. Each functional followed its own path in VASP 6.6.1 (a patched build), but any value of HSE06's is an estimate from a single point. On the cases calculated so far, the main method missed its check against published measurements, most of them taken from abstracts or at second hand: a crystal's lowest limit in shear differed from the stress at an indenter's first pop-in by 38% (1.9 GPa) at the median of 22 crystals, and was the higher in 12, and the order was right in 83% of the pairs whose measurements differ by over 30%."}, {"for": ["rutile-type RuO2", "rutile-type IrO2"], "about": "The ideal strength is the first peak of the true stress against the engineering strain, along a path that keeps the cell's periodicity and the symmetry that the load leaves. It is an upper bound for a crystal with no defects, and real ones usually fail far below it. Each functional followed its own path in VASP 6.6.1 (a patched build). On the cases calculated so far, the main method missed its check against published measurements, most of them taken from abstracts or at second hand: a crystal's lowest limit in shear differed from the stress at an indenter's first pop-in by 38% (1.9 GPa) at the median of 22 crystals, and was the higher in 12, and the order was right in 83% of the pairs whose measurements differ by over 30%."}], "members": [{"member": "rutile-type MgF2", "r2SCAN": 14.1, "PBEsol": 12.7, "RPBE": 11.2, "HSE06": 13.8}, {"member": "rutile-type SiO2", "note": "In r²SCAN the path becomes unstable at about 23.1% strain and 45.3 GPa, which is 95% of its highest stress, by a soft phonon at Γ. Beyond that the crystal would leave this path. It may fail there, or turn into a less symmetric form that carries more, which wasn't followed.", "r2SCAN": 47.8, "PBEsol": 44.4, "RPBE": 36.9, "HSE06": 47.8}, {"member": "rutile-type TiO2", "note": "In r²SCAN the path becomes unstable at about 2.3% strain and 2.95 GPa, which is 10% of its highest stress, by a soft phonon at Γ. Beyond that the crystal would leave this path. It may fail there, or turn into a less symmetric form that carries more, which wasn't followed.", "r2SCAN": 29.5, "PBEsol": 27.8, "RPBE": 24.0, "HSE06": 30.1}, {"member": "rutile-type GeO2", "note": "In r²SCAN the path becomes unstable at about 25.4% strain and 27.7 GPa, which is 94% of its highest stress, by a soft phonon at Γ. Beyond that the crystal would leave this path. It may fail there, or turn into a less symmetric form that carries more, which wasn't followed.", "r2SCAN": 29.4, "PBEsol": 26.1, "RPBE": 20.3, "HSE06": 29.3}, {"member": "rutile-type RuO2", "note": "In r²SCAN the path becomes unstable at about 25.5% strain and 27.9 GPa, which is 97% of its highest stress, by a soft phonon at q = (0.5, 0.5, 0.5). Beyond that the crystal would leave this path. It may fail there, or turn into a less symmetric form that carries more, which wasn't followed. At the highest stress, r²SCAN has a state with moments of up to 0.21 μB that is 1.0 meV an atom lower. On the same structure its stress is about 26.7 GPa, against 28.7 without spin. That order isn't included.", "r2SCAN": 28.7, "PBEsol": 28.0, "RPBE": 23.3}, {"member": "rutile-type SnO2", "note": "The peak is far out, so a distortion that the path forbids may well set in much earlier.", "r2SCAN": 23.1, "PBEsol": 20.9, "RPBE": 17.7, "HSE06": 23.3}, {"member": "rutile-type IrO2", "note": "The peak is far out, so a distortion that the path forbids may well set in much earlier. At the highest stress, r²SCAN has a state with moments of up to 0.67 μB that is 17.3 meV an atom lower. On the same structure its stress is about 36.8 GPa, against 39.6 without spin.", "r2SCAN": 39.6, "PBEsol": 36.1, "RPBE": 31.6}], "agreement": {"margin": 0.2, "all methods": {"on_each_member's_sign": {"agree": 7, "disagree": 0}, "on_each_pair's_order": {"agree": 18, "disagree": 1, "too_close_to_tell": 2}}, "PBEsol against r2SCAN": {"on_each_member's_sign": {"agree": 7, "disagree": 0}, "on_each_pair's_order": {"agree": 18, "disagree": 1, "too_close_to_tell": 2}, "mean_difference": -2.31, "mean_absolute_difference_as_percent_of_the_mean_size": 7.6, "mean_absolute_difference_in_changes_between_members_as_percent_of_their_mean_size": 10.4}, "RPBE against r2SCAN": {"on_each_member's_sign": {"agree": 7, "disagree": 0}, "on_each_pair's_order": {"agree": 19, "disagree": 1, "too_close_to_tell": 1}, "mean_difference": -6.74, "mean_absolute_difference_as_percent_of_the_mean_size": 22.2, "mean_absolute_difference_in_changes_between_members_as_percent_of_their_mean_size": 25.2}, "HSE06 against r2SCAN": {"on_each_member's_sign": {"agree": 5, "disagree": 0}, "on_each_pair's_order": {"agree": 9, "disagree": 0, "too_close_to_tell": 1}, "mean_difference": 0.08, "mean_absolute_difference_as_percent_of_the_mean_size": 0.8, "mean_absolute_difference_in_changes_between_members_as_percent_of_their_mean_size": 2.8}}}, {"quantity": "the strain at the peak, in per cent", "methods_and_checks": [{"for": ["rutile-type MgF2", "rutile-type SiO2", "rutile-type TiO2", "rutile-type GeO2", "rutile-type SnO2"], "about": "The ideal strength is the first peak of the true stress against the engineering strain, along a path that keeps the cell's periodicity and the symmetry that the load leaves. It is an upper bound for a crystal with no defects, and real ones usually fail far below it. Each functional followed its own path in VASP 6.6.1 (a patched build), but any value of HSE06's is an estimate from a single point. On the cases calculated so far, the main method missed its check against published measurements, most of them taken from abstracts or at second hand: a crystal's lowest limit in shear differed from the stress at an indenter's first pop-in by 38% (1.9 GPa) at the median of 22 crystals, and was the higher in 12, and the order was right in 83% of the pairs whose measurements differ by over 30%."}, {"for": ["rutile-type RuO2", "rutile-type IrO2"], "about": "The ideal strength is the first peak of the true stress against the engineering strain, along a path that keeps the cell's periodicity and the symmetry that the load leaves. It is an upper bound for a crystal with no defects, and real ones usually fail far below it. Each functional followed its own path in VASP 6.6.1 (a patched build). On the cases calculated so far, the main method missed its check against published measurements, most of them taken from abstracts or at second hand: a crystal's lowest limit in shear differed from the stress at an indenter's first pop-in by 38% (1.9 GPa) at the median of 22 crystals, and was the higher in 12, and the order was right in 83% of the pairs whose measurements differ by over 30%."}], "members": [{"member": "rutile-type MgF2", "r2SCAN": 37.1, "PBEsol": 36.8, "RPBE": 33.3}, {"member": "rutile-type SiO2", "note": "In r²SCAN the path becomes unstable at about 23.1% strain and 45.3 GPa, which is 95% of its highest stress, by a soft phonon at Γ. Beyond that the crystal would leave this path. It may fail there, or turn into a less symmetric form that carries more, which wasn't followed.", "r2SCAN": 28.0, "PBEsol": 28.0, "RPBE": 24.5}, {"member": "rutile-type TiO2", "note": "In r²SCAN the path becomes unstable at about 2.3% strain and 2.95 GPa, which is 10% of its highest stress, by a soft phonon at Γ. Beyond that the crystal would leave this path. It may fail there, or turn into a less symmetric form that carries more, which wasn't followed.", "r2SCAN": 33.4, "PBEsol": 33.0, "RPBE": 31.5}, {"member": "rutile-type GeO2", "note": "In r²SCAN the path becomes unstable at about 25.4% strain and 27.7 GPa, which is 94% of its highest stress, by a soft phonon at Γ. Beyond that the crystal would leave this path. It may fail there, or turn into a less symmetric form that carries more, which wasn't followed.", "r2SCAN": 35.0, "PBEsol": 35.0, "RPBE": 28.0}, {"member": "rutile-type RuO2", "note": "In r²SCAN the path becomes unstable at about 25.5% strain and 27.9 GPa, which is 97% of its highest stress, by a soft phonon at q = (0.5, 0.5, 0.5). Beyond that the crystal would leave this path. It may fail there, or turn into a less symmetric form that carries more, which wasn't followed. At the highest stress, r²SCAN has a state with moments of up to 0.21 μB that is 1.0 meV an atom lower. On the same structure its stress is about 26.7 GPa, against 28.7 without spin. That order isn't included.", "r2SCAN": 27.1, "PBEsol": 26.1, "RPBE": 24.5}, {"member": "rutile-type SnO2", "note": "The peak is far out, so a distortion that the path forbids may well set in much earlier.", "r2SCAN": 43.8, "PBEsol": 42.0, "RPBE": 38.5}, {"member": "rutile-type IrO2", "note": "The peak is far out, so a distortion that the path forbids may well set in much earlier. At the highest stress, r²SCAN has a state with moments of up to 0.67 μB that is 17.3 meV an atom lower. On the same structure its stress is about 36.8 GPa, against 39.6 without spin.", "r2SCAN": 42.0, "PBEsol": 38.5, "RPBE": 38.5}], "agreement": {"margin": 2.0, "all methods": {"on_each_member's_sign": {"agree": 7, "disagree": 0}, "on_each_pair's_order": {"agree": 15, "disagree": 0, "too_close_to_tell": 6}}, "PBEsol against r2SCAN": {"on_each_member's_sign": {"agree": 7, "disagree": 0}, "on_each_pair's_order": {"agree": 16, "disagree": 0, "too_close_to_tell": 5}, "mean_difference": -1.0, "mean_absolute_difference_as_percent_of_the_mean_size": 2.8, "mean_absolute_difference_in_changes_between_members_as_percent_of_their_mean_size": 18.1}, "RPBE against r2SCAN": {"on_each_member's_sign": {"agree": 7, "disagree": 0}, "on_each_pair's_order": {"agree": 17, "disagree": 0, "too_close_to_tell": 4}, "mean_difference": -3.94, "mean_absolute_difference_as_percent_of_the_mean_size": 11.2, "mean_absolute_difference_in_changes_between_members_as_percent_of_their_mean_size": 25.7}}}]}